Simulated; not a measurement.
{"formula": "Ta4MnNi", "space_group": "I422", "property": "magnetocrystalline anisotropy and orbital moments", "method": {"name": "r²SCAN with spin–orbit coupling, in the projected form, by second variation, summed by tetrahedra", "program": "dft", "known_error": "On 20 ferromagnetic metals in our tests, given their measured structures and orders, it had the measured easy direction for 16 and the anisotropy constant within a factor of two for 10, but another order can reverse its sign. r²SCAN has no unique form for spins that can tilt. On 60 random magnets with small cells, in the DFT code but with smearing, older PAW data and coarser k-meshes, the spin–orbit part in its multicollinear form, which we trust less, differed from the projected form's by a median of 21%, and had the other sign for 6. In the projected form, second variation came within 10% of self-consistent runs for 56 of the 58 of those that had both."}, "notes": ["With so heavy an element, second variation can be a third off a self-consistent result.", "The anisotropy is for 0 K, and includes the dipolar energy. We haven't tested the orbital moments against measurements.", "The remaining notes are on the crystal's structure and ground state.", "r²SCAN can give a metal moments that are too large, or that the real one lacks, and can choose the wrong order."], "values": {"anisotropy_constant_MJ_per_m3": -7.3, "anisotropy_energy_meV_per_magnetic_atom": -4.3, "easy_plane_at_right_angles_to": "c", "direction_is_clear_of_the_k_point_error": true, "spin_magnetisation_T": 0.17, "orbital_moments_μB": {"spins along c": {"Ta": -0.006, "Mn": -0.004, "Ni": 0.015}, "spins along a": {"Ta": -0.014, "Mn": -0.048, "Ni": 0.016}}}, "structure": {"cell": {"a": 6.201, "c": 4.936}, "sites": [["Ta", "8j", 0.1603, 0.6603, 0.25], ["Mn", "2a", 0, 0, 0], ["Ni", "2b", 0, 0, 0.5]], "relaxed_in": "r²SCAN", "starting_structure": "a guess, made by putting other elements into another crystal's structure, and relaxing or resizing it with learned potentials"}, "ground_state": {"method": "r²SCAN", "program": "dft", "energy_above_hull_meV_per_atom": 83, "magnetic_order": "ferromagnetic"}, "notes_on_the_results": {"notes": ["Spin–orbit coupling is added to the collinear state by second variation. In r²SCAN the spin moments within atomic spheres are Ta −0.10, Mn 2.07, Ni 0.05 μB.", "The spins lie in the plane at right angles to c. Along c they cost 4.32 meV per magnetic atom more, so K = −7.30 MJ/m³, to within about 0.30 from the k-points and how they are summed.", "In meV per magnetic atom, the energy along a less that along c is made of −4.58 from spin–orbit coupling in second variation with smearing, +0.25 from removing the smearing and +0.01 from the dipolar fields between the atoms (without a sample's shape). Half the change in each element's spin–orbit energy is Ta −4.14, Mn −0.54, Ni −0.22. That splits what two elements cause together equally between them, and would add up to the first part if second order were exact.", "Orbital moments are means over a site's atoms, projected on orthogonalised (Löwdin) atomic orbitals, in second variation, and positive where parallel to the atom's spin.", "The anisotropy field 2|K|/M would be 107.7 T, but no field, magnetic hardness or energy product is given as a value where μ₀M is under 0.2 T.", "The dipolar part is summed over the spin density of the run without spin–orbit coupling. It leaves out each atom's field on itself, taking an atom to be all the points that lie nearest to it.", "In its projected form, r²SCAN sees the spin density only along the direction that is being tested, so a tilt of the spins away from that direction has no exchange field.", "The finest k-mesh has 2,880 points. The directions' energies are summed on it by tetrahedra, which have no smearing but converge more slowly with the k-mesh. The density, the spin and orbital moments and the elements' shares have a Gaussian smearing of 0.1 eV. The PAW data and the cutoff, of 528 eV, are the defaults of the DFT code."]}, "run_times": {"this_property": ["r²SCAN single point (6 atoms, 360 k-points, spin-polarised): 28 s on 4 vCPUs (Intel Xeon).", "NumPy and SciPy, dipolar sum over the spin density: 3 s on 4 vCPUs (Intel Xeon).", "r²SCAN single point with force-theorem magnetic anisotropy, continued from the converged state (6 atoms, 360 k-points, 2,880-point k-mesh for the non-self-consistent bands, spin-polarised): 3.7 min on 4 vCPUs (Intel Xeon).", "Together these used 17 vCPU-minutes."]}}